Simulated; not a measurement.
{"formula": "Gd4GeO8", "space_group": "Pnma", "property": "effective masses", "method": {"name": "r²SCAN without spin–orbit coupling or phonons, as the bare bands' conductivity masses, averaged over each edge's carriers at 300 K", "program": "The DFT code and BoltzTraP2 26.3.1", "known_error": "We have no test on magnets, whose masses depend strongly on the functional."}, "notes": ["A carrier's mass is the harmonic mean over directions.", "The distance to the next band is the least at one k-point, among the states within 0.1 eV of the edge.", "Spin–orbit coupling on its heavy atoms can change the masses markedly.", "The moments are held in their order, which a real crystal may have lost at 300 K. Another order, even of nearly the same energy, can halve or double a heavy mass.", "Values are capped at 50 mₑ. A heavier mass is only rough, and the interpolation's noise can make it far too light.", "Coordinates of k are in the reciprocal axes of the conventional cell.", "The remaining notes are on the crystal's structure and ground state.", "The gap in r²SCAN is typically 20 to 30% too narrow, by our tests.", "r²SCAN can choose the wrong magnetic order, or give one to a crystal that really has none."], "caution": "The crystal's structure or ground state is in some doubt; see the notes after the results.", "values": {"electron_mass_mₑ": 0.59, "electron_masses_by_direction_mₑ": {"along c": 0.53, "along b": 0.6, "along a": 0.64}, "electron_density_of_states_mass_mₑ": 0.57, "effective_density_of_conduction_states_at_300_K_per_cm3": 1.1e+19, "conduction_bottom_at": "Γ", "distance_to_the_next_conduction_band_of_its_spin_eV": 0.14, "hole_mass_mₑ": 2.5, "hole_masses_by_direction_mₑ": {"along c": 0.83, "along b": "over 50", "along a": "over 50"}, "hole_density_of_states_mass_mₑ": 7.1, "effective_density_of_valence_states_at_300_K_per_cm3": 4.8e+20, "valence_top_at": "zone-boundary point k = (0, 0.5, 0)", "distance_to_the_next_valence_band_of_its_spin_eV": 0.0}, "structure": {"cell": {"a": 18.364, "b": 7.23, "c": 5.525}, "sites": [["Gd", "4c", 0.0191, 0.25, 0.0235], ["Gd", "4c", 0.216, 0.25, 0.0287], ["Gd", "8d", 0.0986, 0.0059, 0.5285], ["Ge", "4c", 0.3191, 0.25, 0.4909], ["O", "4c", 0.1206, 0.25, 0.274], ["O", "4c", 0.122, 0.25, 0.774], ["O", "4c", 0.3358, 0.25, 0.807], ["O", "4c", 0.3993, 0.25, 0.3126], ["O", "8d", 0.0086, 0.5241, 0.259], ["O", "8d", 0.2277, 0.5578, 0.8722]], "relaxed_in": "r²SCAN", "starting_structure": "a guess, made by putting other elements into another crystal's structure, and relaxing or resizing it with learned potentials"}, "ground_state": {"method": "r²SCAN", "program": "dft", "energy_above_hull_meV_per_atom": 0, "magnetic_order": "antiferromagnetic", "kind_of_order_is_decided_in_this_method": false}, "notes_on_the_results": {"notes": ["Holes, whose edge lies at the zone-boundary point k = (0, 0.5, 0): 0.83 mₑ along c, 62 along b and 12000 along a, with a harmonic mean of 2.46. Their density-of-states mass, with all bands and valleys, is 7.13 mₑ. Two bands of one spin meet at the edge.", "The remaining notes are on the crystal's structure and ground state.", "The magnetic order is undecided, since the lowest states are too close to rank with confidence."]}, "run_times": {"this_property": ["r²SCAN single point with band energies, 12 runs (52 atoms, 48 k-points, spin-polarised): from 1.7 min (bands at 1 k-point) to 12 min (bands at 108 k-points) on 16 vCPUs, summing to 79 min.", "BoltzTraP2, band interpolation and Boltzmann transport (52 atoms, 20 bands, 456 irreducible k-points): 13 s on 4 vCPUs (AMD EPYC).", "Together these used 21 vCPU-hours."]}}